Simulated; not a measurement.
{"property": "ideal tensile strength", "host": "CdTe", "host_structure": "zinc-blende", "load": "tension along [2 1 0]", "series": ["Ideal strengths of zinc-blende CdTe", "The ideal strength of zinc-blende crystals in tension along [2 1 0]"], "definition": "The crystal is stretched along [2 1 0], which is z, with its atoms and the other five stresses relaxed. The x axis is along [0 0 1]. The ideal strength is the first peak of the true stress against the engineering strain, along a path that keeps the cell's periodicity and the symmetry that the load leaves. It is an upper bound for a crystal with no defects, and real ones usually fail far below it.", "method": "r²SCAN, PBEsol and RPBE each relaxed the crystal and followed its own path, in VASP 6.6.1 (a patched build), in a cell of 2 atoms with 3,456 k-points and Gaussian smearing of 0.1 eV. All values are from plane waves to 600 eV and the PAW datasets Cd_GW and Te (but Te_GW in HSE06). Stresses were corrected for the basis's Pulay stress. An optimiser of ours relaxed whatever the load's symmetry leaves free, until what was left should change the stress by about 1% or 0.02 GPa, though a point, even the peak, can be some 6% high where the crystal is about to give way. The highest point was then nudged, within that symmetry, and relaxed again more tightly. A fall of under 2% or 0.03 GPa isn't counted as a peak. The peak is the highest calculated point, so its strain can be off by half a step, and its stress can be about 2% low. HSE06 is a single point at r²SCAN's peak, on 108 k-points. Its stress is the slope of its energy along that path, with r²SCAN's change to the finer mesh added, so it only estimates its own peak. The runs had no spin. r²SCAN's path was tested near its highest stress, and further back if it was unstable there. The test took the phonons by finite displacements (Phonopy), at the 16 wavevectors of a supercell of 32 atoms with 32 k-points, and long waves in every direction from the elastic constants under that stress. It misses instabilities at other wavevectors, and any that has healed by that strain. Wavevectors are in the conventional cell's reciprocal vectors. Gaps are those on the k-mesh. There is no spin–orbit coupling, zero-point motion or temperature.", "known_errors": "On the cases calculated so far, the main method missed its check against published measurements, most of them taken from abstracts or at second hand: the limit in tension should be at least the strength of the best whiskers, nanowires and sheets, and was 2.4 times that at the median of 31 axes. But it was over 10% below in 5, mostly fcc metals along [1 1 0], whose measurements are themselves doubtful. Over all, the order was right in 84% of the pairs whose measurements differ by over 30%. In a sample of cases, a finer k-mesh with less smearing moved most peaks by under 1%, but several metals' by up to 7%. Where a curve pauses, the mesh can also decide whether that pause counts as the first peak, and so change the value severalfold. Single points in a second code, our DFT code, on the same structures gave most peak stresses within 2%, and all over 1 GPa within 6%. Where PBEsol's peak was estimated in the same way as HSE06's, as a test, it missed that functional's own by 1% at the median, but by over 10% in a few cases.", "doubts": ["Some of these results are doubtful; see the notes after them."], "peak_stress_GPa": {"r2SCAN": 5.5, "PBEsol": 5.56, "RPBE": 4.91, "HSE06": 6.41}, "agreement": "The methods span 1.5 GPa, or 27% of their mean size.", "strain_at_the_peak_percent": {"r2SCAN": 25.0, "PBEsol": 22.5, "RPBE": 27.5}, "how_the_path_ends": {"r2SCAN, PBEsol and RPBE": "The stress passes through a smooth peak."}, "earlier_instability": "In r²SCAN no tested phonon or long wave is clearly unstable at a strain of 20.0%, where the stress is 97% of its highest.", "peak_stress_over_modulus_under_this_load_r2SCAN": 0.171, "unstrained_crystal": {"space_group": "F-43m (216)", "conventional_cell_to_which_the_indices_refer": {"r2SCAN": {"a_ang": 6.554}, "PBEsol": {"a_ang": 6.489}, "RPBE": {"a_ang": 6.717}}, "modulus_under_this_load_from_the_elastic_constants_r2SCAN_GPa": 32, "the_same_from_a_parabola_through_the_path's_first_three_points_r2SCAN_GPa": 32, "structure_r2SCAN": {"cell_ang": [[3.277, -2.931, 1.465], [3.277, 1.465, 2.931], [0.0, -1.465, 4.396]], "atoms_ang": ["Cd 0.000 0.000 0.000", "Te 1.638 -0.733 2.198"]}}, "path_r2SCAN": {"columns": ["strain_percent", "stress_GPa", "energy_meV_per_atom", "volume_change_percent", "strain_along_x_percent", "strain_along_y_percent", "the_Cd–Te_bond_that_stretches_most_ang", "gap_eV"], "rows": ["0.0 | 0.0 | 0.0 | 0.0 | 0.0 | 0.0 | 2.838 | 1.16", "1.0 | 0.32 | 0.3 | 0.2 | -0.5 | -0.2 | 2.842 | 1.13", "2.5 | 0.81 | 2.2 | 0.6 | -1.4 | -0.5 | 2.848 | 1.08", "5.0 | 1.66 | 8.8 | 1.2 | -2.9 | -0.7 | 2.862 | 1.01", "7.5 | 2.48 | 19.7 | 1.8 | -4.4 | -0.9 | 2.879 | 0.94", "10.0 | 3.27 | 34.5 | 2.2 | -6.1 | -1.0 | 2.899 | 0.89", "12.5 | 3.98 | 52.8 | 2.6 | -8.1 | -0.8 | 2.923 | 0.84", "15.0 | 4.58 | 73.9 | 2.7 | -10.3 | -0.4 | 2.949 | 0.82", "17.5 | 5.03 | 97.1 | 2.5 | -12.9 | 0.1 | 2.978 | 0.8", "20.0 | 5.34 | 121.5 | 2.0 | -15.7 | 0.8 | 3.008 | 0.79", "22.5 | 5.46 | 146.2 | 0.7 | -18.9 | 1.4 | 3.034 | 0.78", "25.0 | 5.5 | 170.5 | -0.9 | -22.1 | 1.7 | 3.064 | 0.68", "27.5 | 5.42 | 193.8 | -3.1 | -25.2 | 1.6 | 3.094 | 0.43"]}, "tests_of_stability_r2SCAN": {"columns": ["strain_percent", "lowest_phonon", "stiffness_of_the_softest_long_wave_GPa"], "rows": ["20.0 | 0.78 THz at q = (0, 0.5, -0.5) | 1.6"]}, "path_PBEsol_strain_percent_and_stress_GPa": "0.0 0.0; 1.0 0.33; 2.5 0.82; 5.0 1.67; 7.5 2.52; 10.0 3.32; 12.5 4.06; 15.0 4.7; 17.5 5.19; 20.0 5.45; 22.5 5.56; 25.0 5.35", "path_RPBE_strain_percent_and_stress_GPa": "0.0 0.0; 1.0 0.29; 2.5 0.73; 5.0 1.47; 7.5 2.18; 10.0 2.84; 12.5 3.43; 15.0 3.93; 17.5 4.32; 20.0 4.6; 22.5 4.78; 25.0 4.88; 27.5 4.91; 30.0 4.86; 32.5 4.77", "at_the_highest_stress_r2SCAN": {"space_group": "C2 (5)", "stresses_xx_yy_zz_yz_xz_xy_GPa_tension_positive": [0.0, 0.01, 5.5, 0.0, 0.0, 0.0], "bonds_in_the_cell_with_their_lengths_unstrained_and_here_ang": ["2 Cd–Te: 2.84 to 3.06", "2 Cd–Te: 2.84 to 2.82"], "structure": {"cell_ang": [[2.553, -2.982, 1.999], [2.553, 1.491, 3.58], [0.0, -1.491, 5.579]], "atoms_ang": ["Cd 0.125 0.000 0.000", "Te 1.151 -0.746 2.789"]}}, "gaps_there_on_HSE06's_mesh_eV": {"HSE06": 1.02, "r2SCAN": 0.71}, "notes_on_the_results": {"doubts": ["HSE06's estimate is rough, since on its coarser k-mesh the same estimate of r²SCAN's own stress is 6% off."]}, "run_times": ["r²SCAN relaxation of the crystal, in VASP (2 atoms): 207 s on 16 vCPUs (AMD EPYC).", "r²SCAN relaxations along the path, in VASP, 4 runs (2 atoms): 1,072 to 1,332 s each on 16 vCPUs (AMD EPYC).", "HSE06 single point at the peak, in VASP (2 atoms): 370 s on 32 vCPUs (AMD EPYC).", "r²SCAN single point at the peak, in VASP (2 atoms): 22 s on 16 vCPUs (AMD EPYC).", "r²SCAN phonons and stiffness of the unstrained crystal, in VASP (32 atoms): 2,375 s on 32 vCPUs (AMD EPYC).", "r²SCAN phonons and stiffness of the strained crystal, in VASP (32 atoms): 6,238 s on 32 vCPUs (AMD EPYC).", "PBEsol relaxation of the crystal, in VASP (2 atoms): 34 s on 16 vCPUs (AMD EPYC).", "PBEsol relaxations along the path, in VASP (2 atoms): 907 s on 16 vCPUs (AMD EPYC).", "RPBE relaxation of the crystal, in VASP (2 atoms): 53 s on 16 vCPUs (AMD EPYC).", "RPBE relaxations along the path, in VASP (2 atoms): 2,189 s on 16 vCPUs (AMD EPYC)."]}